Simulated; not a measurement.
{"formula": "KMgVO4", "space_group": "R-3", "property": "Bader charges", "method": {"name": "r²SCAN, with Bader's analysis of the density", "program": "our DFT code", "known_error": "In our tests on over 100 crystals, our DFT code's and VASP's mean charges of an element differed by 0.01 e in the median, and by about 0.3 e at most, in perchlorates, where our DFT code's match a calculation with all the electrons."}, "notes": ["Sites are numbered by element in the order of the structure's list, and are given only where an element's atoms differ by 0.05 e or more.", "A Bader charge is not an oxidation state: in a salt it's usually smaller, and in an alloy it also counts how the atoms share the space.", "Our own script averages the atoms' charges, and gives any maximum of the density on a bond between two like atoms of a non-metal or metalloid to those atoms.", "The remaining notes are on the crystal's structure and ground state.", "In a chromate or an alkali metal's vanadate, the gap in r²SCAN can be too wide, as four were by 15 to 23% in our tests."], "values": {"mean_charges_e": {"K": 0.87, "Mg": 1.77, "V": 2.26, "O": -1.22}, "charges_of_unlike_sites_e": {"O1": -1.1, "O2": -1.26}, "mean_basin_volumes_Å3": {"K": 20.3, "Mg": 4.6, "V": 7.4, "O": 16.4}}, "structure": {"cell": {"a": 5.081, "c": 28.534}, "sites": [["K", "6c", 0, 0, 0.2132], ["Mg", "6c", 0, 0, 0.3359], ["V", "6c", 0, 0, 0.0605], ["O", "6c", 0, 0, 0.1194], ["O", "18f", 0.0065, 0.3482, 0.6254]], "relaxed_in": "r²SCAN", "starting_structure": "a guess, made by putting other elements into another crystal's structure, and relaxing or resizing it with learned potentials"}, "ground_state": {"method": "r²SCAN", "program": "our DFT code", "energy_above_hull_meV_per_atom": 0, "magnetic_order": "none"}, "notes_on_the_results": {"notes": ["The basins leave out 8% of the cell, where the density is under 0.001 electrons per bohr³."]}, "run_times": {"this_property": ["Our DFT code, r²SCAN single point with Bader charges (14 atoms, 242 k-points): 27 s on 4 vCPUs (Intel Xeon)."]}}